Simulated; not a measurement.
{"formula": "SrAt3", "space_group": "P2_1/m", "property": "plasma frequency and Fermi velocity", "method": {"name": "r²SCAN+rVV10", "program": "The DFT code and BoltzTraP2 26.3.1", "known_error": "In our tests on 28 metals, its plasma frequencies missed the measured ones by 13% in the median and were mostly too high, most of all in the magnets Fe and FeSn, at 1.7 and 2.6 times the measured."}, "notes": ["BoltzTraP2 interpolated the bands from 468 irreducible k-points. The sums over the Fermi surface are at 300 K, without spin–orbit coupling. The plasma frequency is Drude's, unscreened. All electrons are taken to have one mean free path λ, which isn't calculated. Correlations that make electrons heavier are left out.", "The remaining notes are on the crystal's structure and ground state.", "Nearly all the compounds of At from which the hull is built are copies of like elements' compounds, so a missing competing phase is likelier than usual.", "Spin–orbit coupling, left out unless a result names it, is strong in At. In our r²SCAN tests it raised four astatides' formation energies by 0.2 eV per At atom, lowered KAtF₄'s by as much, and narrowed the astatides' gaps by up to 0.9 eV."], "caution": "Some of these results are doubtful; see the notes after them.", "structure": {"cell": {"a": 6.683, "b": 4.718, "c": 11.078, "beta": 98.68}, "sites": [["Sr", "2e", 0.2077, 0.25, 0.3299], ["At", "2e", 0.0879, 0.25, 0.8479], ["At", "2e", 0.586, 0.25, 0.8485], ["At", "2e", 0.7365, 0.25, 0.4459]], "relaxed_in": "r²SCAN+rVV10", "starting_structure": "a guess, made by putting other elements into another crystal's structure, with its cell estimated from like compounds, by learned potentials and a fit to DFT's volumes"}, "values": {"plasma_frequency_eV": 3.76, "rms_fermi_velocity_1e5_m_per_s": 14.4, "resistivity_times_mean_free_path_1e-16_ohm_m2": 50.0, "lowest_plasma_frequency_eV": 0.09, "highest_plasma_frequency_eV": 6.51, "resistivity_times_mean_free_path_along_best_axis_1e-16_ohm_m2": 16.7, "resistivity_times_mean_free_path_along_worst_axis_1e-16_ohm_m2": null}, "ground_state": {"method": "r²SCAN+rVV10", "program": "dft", "energy_above_hull_meV_per_atom": 0, "magnetic_order": "none"}, "notes_on_the_results": {"notes": ["The plasma frequency is 6.51 eV along a, 0.16 along b and 0.09 normal to the ab plane, with a root mean square of 3.76. On their own k-mesh, these sums have 0.11 states per eV and atom at the Fermi level.", "The resistivity times λ is 16.7 × 10⁻¹⁶ Ω m² along a, 27000 along b and 94000 normal to the ab plane, with a harmonic mean of 50.0. A product of over 999 isn't given as a value, since it is only rough, and the k-mesh's noise can make it far too low.", "A plasma frequency under 0.2 eV may be mostly the k-mesh's noise.", "Its free electrons move almost only along one direction. Such a metal often opens a gap by a Peierls distortion, which needs a larger cell or less symmetry than the relaxation allows.", "The remaining notes are on the crystal's structure and ground state.", "Spin–orbit coupling takes the ground state's density of states at the Fermi level from 0.11 to 0.13 per eV per atom."]}, "run_times": {"this_property": ["r²SCAN+rVV10 single point with band energies, 5 runs (8 atoms, 144 k-points): from 41 s (bands at 66 k-points) to 1.8 min (bands at 468 k-points) on 16 vCPUs (Intel Xeon), summing to 5.7 min.", "BoltzTraP2, band interpolation and Boltzmann transport, 3 runs (8 atoms, 2 bands): from 3 s (66 irreducible k-points) to 3 s (468 irreducible k-points) on 4 vCPUs (AMD EPYC), summing to 9 s.", "Together these used 92 vCPU-minutes."]}}